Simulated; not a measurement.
{"property": "structure and energy of a dislocation's core", "host": "ZnSe", "host_structure": "zinc-blende", "dislocation": "perfect 60° dislocation", "burgers_vector": "1/2⟨110⟩, 4.01 Å long", "line": "⟨110⟩", "glide_plane": "{111}", "form": "Zn core: a bonding that the learned potential proposed, split or spread over 8 Å; Se core: a bonding that the learned potential proposed, split or spread over 16 Å", "series": "The perfect 60° dislocation by host and by form, and the dislocations of ZnSe.", "cell": "A periodic cell of 288 atoms, 8.0 Å long along the line, has two straight dislocations of opposite sign. Each lies 19 Å from the nearest other, and the cell was strained to cancel its mean stress, except along the line. They were begun undissociated, and the cell is too small for widely split partials. The two cores are chemically unlike, and can carry opposite charges, which shifts each one's electrostatic potential.", "method": "Plane-wave PAW DFT, at 0 K, with no vibrations or spin–orbit coupling. Every run has a cutoff of 330 eV (the middle of its fade, and below the program's default for many elements), with the DFT code's larger frozen core for Se, and Gaussian smearing of 0.01 eV. r²SCAN relaxed the structures, at its own lattice. The values in HSE06 and a dielectric-dependent r²SCAN hybrid (15.6% exact exchange, which is 1/ε∞ in r²SCAN) are single points on those. Each supercell's energy follows the DFT code's search for lower electronic states, magnetic ones included. Forces are under 0.005 eV/Å on a 1×1×2 k-mesh that is shifted by a quarter step. The final energies and bands are on Γ-centred meshes, of 1×1×6 in r²SCAN, and 1×1×4 in HSE06 and the dielectric-dependent r²SCAN hybrid.", "search": "Classical potentials, fitted to other crystals of this sort or to this one, relaxed 9527 starts from elasticity, some after heating. DFT relaxed 4 of their low or well-known forms. The learned potential PET-MAD then relaxed 480 random leaps from the lowest, and DFT relaxed 4 of its other forms. Any that then split widely, glided or reacted with its partner is left out, though it may be lower. Only neutral, stoichiometric cells of this period were tried.", "definition": "Energies are for each Å of one dislocation, as the mean of the two. The excess is over the same atoms in the perfect crystal, and depends on this cell. The core's energy is that less the array's anisotropic elastic energy, such that a lone dipole of width d along x has 2 E_core + 2 K ln(d/b). So it depends on the choice of b as the core's radius. The excess volume is the cell's over the crystal's for the same atoms, at the crystal's length along the line. Forms are compared by the core's energy, with r²SCAN's elastic energies in every method.", "known_errors": "This kind of calculation missed its check against measurements. Only 4 of 11 HSE06 level depths were within a factor of 1.5 (median error 61%), and those of partials in CdTe, ZnSe and GaN, which charge each other in these cells, were 680–850% too deep. r²SCAN matched 9 of 11 imaged forms, no better than guessing, missing AlN's edge and GaN's mixed core. Two spacings in CdTe were 1% and 11% too wide. Energies and bond lengths are unchecked. For the lowest forms of 12 partials and Lomer dislocations, a cell with 1.8 times the atoms changed the core's energy by 0.005 eV/Å (2%) on average, and the array's HSE06 gap by 0.05 eV (5%). Split and metallic cores can change several times as much. In 19 random cases, twice as many leaps from another seed found a lower form twice, by up to 0.015 eV/Å (4%), and once missed the first search's, by 0.07 eV/Å (12%). In 58 tests of r²SCAN, PBEsol and RPBE on small cells, these settings gave forces within 0.5% of those at 600 eV with the default cores.", "doubts": ["Some of these results are doubtful; see the notes after them."], "excess_energy_eV_per_ang": {"r²SCAN": 0.765, "HSE06": 0.796, "dielectric-dependent r²SCAN hybrid": 0.82}, "in_r²SCAN": {"prefactor_K_eV_per_ang": 0.316, "excess_volume_ang3_per_ang": 1.5, "crystal": {"lattice_ang": {"a": 5.667}, "stiffness_GPa": {"C11": 90, "C12": 53, "C44": 41}}}, "forms": {"energy_over_r²SCAN's_lowest_form_eV_per_ang": {"Zn core: a bonding that the learned potential proposed, split or spread over 8 Å; Se core: a bonding that the learned potential proposed, split or spread over 16 Å": {"r²SCAN": 0.0, "HSE06": 0.0, "dielectric-dependent r²SCAN hybrid": 0.0}, "another bonding, which relaxed from the start 'shuffle set, reconstructed'": {"r²SCAN": 0.009, "HSE06": -0.038, "dielectric-dependent r²SCAN hybrid": -0.027}, "another bonding, which relaxed from the start 'glide set, with a 5/7 ring and its core atoms paired along the line' (rings as seen along the line)": {"dielectric-dependent r²SCAN hybrid": 0.08}}, "caution": "Some of these results are doubtful; see the notes after them.", "starts_that_gave_no_form_of_their_own": {"shuffle set, with a fivefold column": "The two dislocations glided towards each other."}, "notes_on_the_results": {"caution": ["The forms' two cores ended from 20 to 22 Å apart along x. The elastic term makes up for that only roughly: one 60° core of Si differed by 0.06 eV/Å (18%) between 17 and 21 Å."]}}, "Kohn_Sham_levels": {"about": "In eV above the perfect crystal's valence edge, as the potential at the atoms farthest from the cores places it, and at the mesh's k-points. They include the shifts from the array's strain. Where has_gap is false, bands overlap or are partly filled. bands has up to four filled and four empty ones that reach into the gap (in a magnetic cell each is one spin's), each as its lowest and highest level, its filling, and at its end nearest mid-gap its shares within 2.3 bonds of the Zn core and the Se core (where an even spread gives 0.12).", "r²SCAN": {"crystal's_gap": 1.88, "highest_filled_level": 0.28, "lowest_empty_level": 0.27, "has_gap": false}, "HSE06": {"crystal's_gap": 2.42, "highest_filled_level": 0.47, "lowest_empty_level": 0.55, "has_gap": true, "sum_of_the_moments'_sizes_muB": 1.22, "bands": [[0.01, 0.25, 1.0, 0.0, 0.4], [0.03, 0.3, 1.0, 0.0, 0.39], [0.21, 0.42, 1.0, 0.02, 0.3], [0.33, 0.47, 1.0, 0.03, 0.37], [0.55, 0.66, 0.0, 0.0, 0.56], [0.63, 0.7, 0.0, 0.0, 0.54], [2.31, 3.12, 0.0, 0.24, 0.07], [2.31, 3.12, 0.0, 0.24, 0.07]]}, "dielectric-dependent r²SCAN hybrid": {"crystal's_gap": 2.83, "highest_filled_level": 0.53, "lowest_empty_level": 0.82, "has_gap": true, "sum_of_the_moments'_sizes_muB": 1.28}}, "notes_on_the_results": {"doubts": ["In r²SCAN this cell has little or no gap, so its energy and structure may depend on the few k-points along the line, and a hybrid's gap or moments there can be false.", "A core is split or spread over 16 Å, so its parts lie nearer to the other dislocation than its middle does, and its energy depends on this cell more than a compact one's."]}, "run_times": ["r²SCAN relaxations of a clean dipole's atoms and cell, in the DFT code, 8 runs (288 atoms): 634 to 1,966 s each on 16 vCPUs (AMD EPYC).", "r²SCAN single point of a clean dipole, with a search for lower electronic states, in the DFT code (288 atoms): 71 s on one H200.", "HSE06 single point of a clean dipole, with a search for lower electronic states, in the DFT code (288 atoms): 133 s on one H200.", "dielectric-dependent r²SCAN hybrid single point of a clean dipole, with a search for lower electronic states, in the DFT code (288 atoms): 201 s on one H200.", "a search for other forms of the cores, with the learned potential PET-MAD, 3 runs (288 atoms): 662 to 780 s each on 16 vCPUs (AMD EPYC).", "r²SCAN single point of the perfect supercell, with a search for lower electronic states, in the DFT code (288 atoms): 22 s on one H200.", "HSE06 single point of the perfect supercell, with a search for lower electronic states, in the DFT code (288 atoms): 31 s on one H100.", "dielectric-dependent r²SCAN hybrid single point of the perfect supercell, with a search for lower electronic states, in the DFT code (288 atoms): 44 s on one H200."]}